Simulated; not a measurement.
{"formula": "Na4Ca2GeAs4", "space_group": "Cc", "property": "Bader charges", "method": {"name": "r²SCAN+rVV10, with Bader's analysis of the density", "program": "our DFT code", "known_error": "In our tests on over 100 crystals, our DFT code's and VASP's mean charges of an element differed by 0.01 e in the median, and by about 0.3 e at most, in perchlorates, where our DFT code's match a calculation with all the electrons."}, "notes": ["Sites are numbered by element in the order of the structure's list, and are given only where an element's atoms differ by 0.05 e or more.", "A Bader charge is not an oxidation state: in a salt it's usually smaller, and in an alloy it also counts how the atoms share the space.", "Our own script averages the atoms' charges, and gives any maximum of the density on a bond between two like atoms of a non-metal or metalloid to those atoms."], "caution": "The crystal's structure or ground state is in some doubt; see the notes after the results.", "values": {"mean_charges_e": {"Na": 0.81, "Ca": 1.41, "Ge": 0.35, "As": -1.61}, "charges_of_unlike_sites_e": {"As1": -1.63, "As2": -1.58, "As3": -1.63, "As4": -1.59}, "mean_basin_volumes_Å3": {"Na": 10.7, "Ca": 14.9, "Ge": 17.8, "As": 45.0}}, "structure": {"cell": {"a": 9.419, "b": 16.247, "c": 7.127, "beta": 92.23}, "sites": [["Na", "4a", 0, 0.0733, 0], ["Na", "4a", 0.075, 0.4234, 0.5514], ["Na", "4a", 0.0764, 0.2348, 0.7095], ["Na", "4a", 0.2922, 0.3531, 0.0259], ["Ca", "4a", 0.2834, 0.0227, 0.7071], ["Ca", "4a", 0.5008, 0.2384, 0.7123], ["Ge", "4a", 0.292, 0.1663, 0.3249], ["As", "4a", 0.0751, 0.0941, 0.4163], ["As", "4a", 0.2833, 0.3071, 0.4339], ["As", "4a", 0.2896, 0.1628, 0.9799], ["As", "4a", 0.4987, 0.0918, 0.4547]], "relaxed_in": "r²SCAN+rVV10", "starting_structure": "a guess, made by putting other elements into another crystal's structure, and relaxing or resizing it with learned potentials"}, "ground_state": {"method": "r²SCAN+rVV10", "program": "our DFT code", "energy_above_hull_meV_per_atom": 0, "magnetic_order": "none"}, "notes_on_the_results": {"notes": ["The remaining notes are on the crystal's structure and ground state.", "At its size, the gap in r²SCAN+rVV10 is typically 20 to 40% too narrow, by our tests, and can be under half the real one."]}, "run_times": {"this_property": ["Our DFT code, r²SCAN+rVV10 single point with Bader charges (22 atoms, 80 k-points): 18 s on 16 vCPUs (AMD EPYC)."]}}